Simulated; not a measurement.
{"property": "segregation of a dopant, solute or vacancy to a planar fault", "host": "Mo", "host_structure": "bcc", "fault": "coherent twin boundary on (1 1 2)", "guest": "interstitial N", "series": ["Interstitials at the coherent twin boundary on (1 1 2) in bcc Mo"], "definition": "A segregation energy is that of the cell with the guest at a site, less that with it at the reference, 9.0 Å from the fault's middle. A negative one means that the fault binds the guest. The crystal is mirrored across the boundary.", "method": "r²SCAN, with plane waves and PAW, in a fixed periodic cell of 168 sites, in which the faults lie 18 Å apart and the guest 8.9 Å from its images. The learned potential PET-MAD, which knows no charge, relaxed 20 starts, in the empty spheres near the fault and far from it. r²SCAN relaxed every atom from 6 starts, among them the potential's lowest forms, keeping each start's symmetry, with each grain's centre held sideways. The plane waves faded out smoothly about a cutoff of 510 eV, with Gaussian smearing of 0.2 eV, and energies are taken to zero width. It was relaxed on 4×4×1 k-points, and its energy is on 7×7×2. The DFT code's search for lower electronic states ran on each final structure, on the coarser mesh, and included magnetic ones. PBEsol and RPBE repeated the main sites as single points on r²SCAN's structures, at 480 and 480 eV. The structures were scaled by 0.993 for PBEsol and 1.008 for RPBE, which brings the pure host to that functional's own volume. There is no spin–orbit coupling, and no vibration or temperature. Neighbours are listed out to 3.33 Å, or to 1.22 times the nearest one's distance if that is more.", "known_errors": "These segregation energies haven't been checked against measurements. Wider or longer cells, or denser k-meshes, moved the energies of ten substitutional solutes in nonmagnetic elemental metals by 0.005 eV (5%) on average, and at most by 0.02. Larger cells weren't tried in compounds. A search with three times the starts and no symmetry changed one of 13 cases drawn at random, none of them an interstitial, by over 0.01 eV. That was Ni in TiN, by 0.06, which can leave its site in several directions. A metal's expansion is an estimate, corrected by the finer mesh's stress and a guessed stiffness, and can differ by 0.05 Å from its relaxed structure's.", "doubts": ["This cell is narrow for an interstitial's strain in a bcc metal, and no wider one was tried.", "Some of these results are doubtful; see the notes after them."], "segregation_energy_on_the_lowest_site_found_in_the_fault's_own_layers_eV": {"r2SCAN": -1.373, "PBEsol": -1.365, "RPBE": -1.264}, "sites": [{"height_ang": 0.0, "segregation_energy_eV": {"r2SCAN": -1.373, "PBEsol": -1.365, "RPBE": -1.264}, "r2SCAN": {"neighbours_ang": "2 Mo at 2.021, 2 Mo at 2.075, 2 Mo at 2.191", "bader_charge_e": -1.55, "segregation_on_the_coarser_mesh_eV": -1.343}}, {"height_ang": -1.28, "segregation_energy_eV": {"r2SCAN": -0.651}, "r2SCAN": {"neighbours_ang": "1 Mo at 1.952, 1 Mo at 1.957, 1 Mo at 2.145, 2 Mo at 2.174, 1 Mo at 2.204", "bader_charge_e": -1.55, "segregation_on_the_coarser_mesh_eV": -0.647}}, {"height_ang": -1.9, "segregation_energy_eV": {"r2SCAN": -0.488}, "r2SCAN": {"neighbours_ang": "1 Mo at 1.943, 1 Mo at 1.962, 1 Mo at 2.117, 2 Mo at 2.203, 1 Mo at 2.223", "bader_charge_e": -1.54, "segregation_on_the_coarser_mesh_eV": -0.473}}, {"height_ang": -3.87, "segregation_energy_eV": {"r2SCAN": -0.164}, "r2SCAN": {"neighbours_ang": "2 Mo at 1.946, 4 Mo at 2.178", "bader_charge_e": -1.55, "segregation_on_the_coarser_mesh_eV": -0.16}}, {"height_ang": -7.11, "r2SCAN": {"neighbours_ang": "2 Mo at 1.937, 2 Mo at 2.179, 2 Mo at 2.186", "bader_charge_e": -1.55, "segregation_on_the_coarser_mesh_eV": 0.067}}, {"height_ang": 9.04, "role": "the reference", "stands_at_eV": 0.0, "r2SCAN": {"neighbours_ang": "2 Mo at 1.944, 2 Mo at 2.172, 2 Mo at 2.177", "bader_charge_e": -1.55}}], "relaxation_volume_at_the_reference_from_the_cell's_pressure_r2SCAN_ang3": 7.6, "clean_fault_r2SCAN": {"energy_mJ_per_m2": 637, "expansion_along_the_normal_ang": 0.07, "volume_for_each_site_ang3": 15.7}, "perfect_crystal_r2SCAN": {"space_group": "Im-3m (229)", "unstrained_cell_to_which_the_indices_refer": {"a_ang": 3.151, "b_ang": 3.151, "c_ang": 3.151, "alpha": 90.0, "beta": 90.0, "gamma": 90.0}, "bulk_modulus_at_fixed_shape_and_sites_GPa": 272}, "structures_r2SCAN": {"about": "The atoms are those nearest the guest, in Å from it, with z along the fault's normal.", "cell_ang": [[0.0, -8.912, 0.0], [8.186, 4.456, 0.0], [0.0, 0.0, 36.151]], "at_a_height_of_0.0_ang": ["N 0.000 0.000 0.000", "Mo -1.379 0.000 -1.478", "Mo -1.379 0.000 1.478", "Mo 1.530 0.000 -1.402", "Mo 1.530 0.000 1.402", "Mo -0.254 -2.176 0.000", "Mo -0.254 2.176 0.000", "Mo 2.469 -2.251 0.000", "Mo 2.469 2.251 0.000", "Mo 0.580 -2.233 -2.637", "Mo 0.580 -2.233 2.637", "Mo 0.580 2.233 -2.637", "Mo 0.580 2.233 2.637", "Mo -3.036 2.226 0.000", "Mo -3.036 -2.226 0.000", "Mo -0.334 0.000 -3.915", "Mo -0.334 0.000 3.915", "Mo -2.155 2.236 -2.636", "Mo -2.155 2.236 2.636", "Mo -2.155 -2.236 -2.636", "Mo -2.155 -2.236 2.636", "Mo -4.011 0.000 -1.378", "Mo -4.011 0.000 1.378", "Mo 2.399 0.000 -3.933", "Mo 2.399 0.000 3.933", "Mo 3.312 -2.227 -2.621", "Mo 3.312 -2.227 2.621", "Mo 3.312 2.227 -2.621", "Mo 3.312 2.227 2.621", "Mo -1.225 -4.456 -1.342"], "at_the_reference": ["N 0.000 0.000 0.000", "Mo -1.140 0.000 -1.575", "Mo 1.140 0.000 1.575", "Mo -1.767 0.000 1.263", "Mo 1.767 0.000 -1.263", "Mo 0.000 -2.177 0.000", "Mo 0.000 2.177 0.000", "Mo 2.738 -2.233 0.022", "Mo -2.738 2.233 -0.022", "Mo 2.738 2.233 0.022", "Mo -2.738 -2.233 -0.022", "Mo -0.856 -2.232 2.604", "Mo 0.856 -2.232 -2.604", "Mo -0.856 2.232 2.604", "Mo 0.856 2.232 -2.604", "Mo -0.042 0.000 -3.929", "Mo 0.042 0.000 3.929", "Mo -1.886 -2.256 -2.621", "Mo 1.886 -2.256 2.621", "Mo 3.716 0.000 1.306", "Mo -1.886 2.256 -2.621", "Mo 1.886 2.256 2.621", "Mo -3.716 0.000 -1.306", "Mo 2.681 0.000 -3.873", "Mo -2.681 0.000 3.873", "Mo -0.920 -4.456 -1.285", "Mo 0.920 4.456 1.284", "Mo 2.836 0.000 3.960", "Mo -2.836 0.000 -3.960", "Mo 3.574 -2.220 -2.584"]}, "notes_on_the_results": {"doubts": ["Octahedral voids that are alike in the perfect crystal probably differ in this cell by their direction. For N and O in Mo, two such voids far from the twin differ by 0.04 eV in r²SCAN, which is 3% of the main value but can exceed a lesser site's whole energy."]}, "run_times": ["r²SCAN relaxation of the perfect crystal, in the DFT code (1 atoms): 13 s on 8 vCPUs (AMD EPYC).", "a search of a boundary's structures on the learned potential PET-MAD (28 atoms): 36 s on 16 vCPUs (Intel Xeon).", "r²SCAN relaxation of a fault, with single points of it and of the perfect crystal, in the DFT code, in which at least one calculation stopped for want of memory (28 atoms): 1,728 s on 16 vCPUs (AMD EPYC).", "a search of a guest's sites and forms on the learned potential PET-MAD (168 atoms): 68 s on 16 vCPUs (AMD EPYC).", "r²SCAN runs of the wide cell without a guest, in the DFT code, 2 runs (168 atoms): 151 to 1,948 s each on 16 vCPUs (AMD EPYC).", "r²SCAN relaxation and single point of a guest at one site, in the DFT code, 6 runs (169 atoms): 95 to 198 s each on one H100.", "PBEsol search for the perfect crystal's volume, in the DFT code (1 atoms): 5 s on 8 vCPUs (AMD EPYC).", "PBEsol single points on r²SCAN's structures, in the DFT code, 2 runs (169 atoms): 55 to 71 s each on one H100.", "RPBE search for the perfect crystal's volume, in the DFT code (1 atoms): 6 s on 8 vCPUs (AMD EPYC).", "RPBE single points on r²SCAN's structures, in the DFT code, 2 runs (169 atoms): 52 to 53 s each on one H100."]}